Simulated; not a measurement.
{"formula": "Ra2MgWO6", "space_group": "Fm-3m", "property": "effective masses", "method": {"name": "r²SCAN without spin–orbit coupling or phonons, as the bare bands' conductivity masses, averaged over each edge's carriers at 300 K", "program": "The DFT code and BoltzTraP2 26.3.1", "known_error": "In our tests against HSE06 with spin–orbit coupling, r²SCAN's mean masses were 8% off for the electrons of 12 semiconductors and 13% off for the holes of nine, which were mostly too light."}, "notes": ["The distance to the next band is the least at one k-point, among the states within 0.1 eV of the edge.", "Spin–orbit coupling on its heavy atoms can change the masses markedly.", "The remaining notes are on the crystal's structure and ground state.", "Nearly all the compounds of Ra from which the hull is built are copies of like elements' compounds, so a missing competing phase is likelier than usual.", "In a wide-gap oxide of Ti, V, Nb, Ta, Mo or W, the gap in r²SCAN is typically 0 to 15% below the measured edge of absorption, by our tests."], "values": {"electron_mass_mₑ": 1.2, "electron_density_of_states_mass_mₑ": 2.7, "effective_density_of_conduction_states_at_300_K_per_cm3": 1.1e+20, "conduction_bottom_at": "X", "distance_to_the_next_conduction_band_eV": 0.78, "hole_mass_mₑ": 2.9, "hole_density_of_states_mass_mₑ": 13, "effective_density_of_valence_states_at_300_K_per_cm3": 1.2e+21, "valence_top_at": "Γ", "distance_to_the_next_valence_band_eV": 0.0}, "structure": {"cell": {"a": 8.242}, "sites": [["Ra", "8c", 0.25, 0.25, 0.25], ["Mg", "4a", 0, 0, 0], ["W", "4b", 0.5, 0.5, 0.5], ["O", "24e", 0.2645, 0, 0]], "relaxed_in": "r²SCAN", "starting_structure": "a guess, made by putting other elements into another crystal's structure, with its cell estimated from like compounds, by learned potentials and a fit to DFT's volumes"}, "ground_state": {"method": "r²SCAN", "program": "dft", "energy_above_hull_meV_per_atom": 0, "magnetic_order": "none"}, "notes_on_the_results": {"notes": ["Three bands meet at the valence top, to within 5 meV."]}, "run_times": {"this_property": ["r²SCAN single point with band energies, 2 runs (10 atoms, 4×4×4 k-mesh): 12 s (bands at 20 k-points) and 24 s (bands at 116 k-points) on 4 vCPUs (Intel Xeon).", "r²SCAN single point with band energies, 3 runs (10 atoms, 4×4×4 k-mesh): from 18 s (bands at 252 k-points) to 21 s (bands at 320 k-points) on 16 vCPUs (Intel Xeon), summing to 58 s.", "BoltzTraP2, band interpolation and Boltzmann transport (10 atoms, 9 bands, 356 irreducible k-points): 7 s on 4 vCPUs (AMD EPYC).", "Together these used 18 vCPU-minutes."]}}